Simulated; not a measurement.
{"material": "P2₁/c MoO₂(100) on Pnna BiNbO₄(010)", "family": "metals on semiconductors and insulators", "design": {"substrate": "BiNbO4", "film": "MoO2", "fit": 1}, "method": "One abrupt interface between two stoichiometric slabs in vacuum, at 0 K, with the film strained to the substrate. Each crystal was relaxed beforehand in r²SCAN+rVV10 in VASP. The learned potential PET-MAD ranked its faces and endings, and with D3 chose the arrangement, and but for a ferromagnet set the film's thinning and inner displacements and each slab's far face, which DFT holds as they are. r²SCAN+rVV10 in our DFT code (PAW, 480 eV, dipole correction) relaxed up to 6 Å on each side of the interface, and the same atoms of each slab alone, for up to three pairs of endings. The values are those of the pair with the highest work of separation less what its two cuts cost in the potential. Band edges are those of the unstrained bulk crystals in HSE06, plus any spin–orbit shift from r²SCAN in VASP, lined up by the atoms' potentials in each slab's middle, and followed to the interface along any field there.", "check_against_measurements": {"summary": "The barriers were compared with published measurements on 249 pairs, whatever face was measured and with a pair's two barriers related by its measured gap, and were 0.45 eV off for electrons and 0.53 for holes (root mean square), with the largest misses on wide gaps. Their differences between two substrates under one metal beat predicting none, though for electrons only narrowly without the gaps of over 5 eV, but those between two metals on one substrate didn't: they were 0.44 eV off against 0.38, though 70% of those measured at 0.2 eV or more had the right sign. The works were compared with those of 62 pairs, mostly from liquid drops on ceramics or glass and then raised by 28% (the median by which the solid metals' calculated surface energies exceed their liquids' measured surface tensions), and were 0.76 J/m² too high on average, most of all on nitrides, SiC and diamond, and their differences were worse than predicting none (1.04 against 0.54 J/m²). The dipole is unchecked. Where two metals' barriers were calculated to differ by 0.65 eV or more, the measured difference was typically a third of that, so a ranking of metals is the calculation's, and may not hold in real contacts. The 25 electron barriers that were calculated at 0.6 eV or less, with 1.5 eV or more for holes, were 0.5 eV too low on average. About a fifth of the library was added after this comparison: most of its magnets, ordered alloys and semimetals, every crystal of over 24 atoms, and those with Pr, Nd or a noble gas. Eleven electron barriers with those metals, seven of them Cr's, were then 0.77 eV off, or 0.43 without Cr on BN, which was 2.2 eV too low. Three more were stopped unfinished.", "properties": {"electron barrier": {"bar": "missed, with an error in a change of substrate of 0.63 eV, against a bar of 0.40 and 1.31 for predicting no change", "least_change_taken_as_resolved": "0.65 eV"}, "hole barrier": {"bar": "missed, with an error in a change of substrate of 0.80 eV, against a bar of 0.40 and 1.71 for predicting no change", "least_change_taken_as_resolved": "0.8 eV"}}, "failed": {"a barrier's change between two metals on one substrate": "an error of 0.44 eV, against a bar of 0.40 and 0.38 for predicting no change", "work of separation": "an error in a change of 1.04 J/m², against a bar of 0.45 and 0.54 for predicting no change"}}, "warnings": ["Nothing tests whether the two crystals would react, or whether this interface could be grown. Other faces, endings or oxygen contents can give very different values."], "caution": "Some of these results are doubtful; see the notes after them.", "substrate": {"formula": "BiNbO4", "space_group": "Pnna", "lattice_lengths_A": [5.681, 11.672, 4.98], "face": "(010)", "cells_in_the_ending": 1, "outer_planes_before_relaxing": "Bi, O₂ at 1.2 Å, O₂ at 2.2 Å, Nb₂ at 2.9 Å", "hse06_gap_eV": 4.14, "spin_orbit_coupling_included": true, "bare_ionisation_energy_eV": 5.98, "bare_electron_affinity_eV": 1.84}, "film": {"formula": "MoO2", "space_group": "P2_1/c", "lattice_lengths_A": [5.534, 4.865, 5.636], "face": "(100)", "cells_in_the_ending": 1, "outer_planes_before_relaxing": "O₂, Mo₂ at 0.8 Å, O₂ at 1.3 Å, O₂ at 2.4 Å", "bare_work_function_eV": 4.34}, "fit": "1 cell of MoO₂(100) on 1 of BiNbO₄(010), with [010] along [001], in 28.3 Å² and 84 atoms; the film is strained by +2.4% and +0.8% in the plane and −1.1% along its normal", "values": {"electron_barrier_eV": 1.18, "hole_barrier_eV": 2.96, "work_of_separation_J_per_m2": 1.28, "shortest_distance_across_A": 2.15, "interface_dipole_eV": 1.32}, "standard_errors": {}, "definitions": {"electron_barrier_eV": "The substrate's conduction edge less the Fermi level.", "hole_barrier_eV": "The Fermi level less the substrate's valence edge.", "work_of_separation_J_per_m2": "The energy to part the interface into two relaxed slabs, with the film still strained.", "shortest_distance_across_A": "The shortest distance between an atom of the substrate and one of the film.", "interface_dipole_eV": "How far joining raises the film's levels against the substrate's, from where a common vacuum level puts them."}, "search": ["the learned potential PET-MAD, with D3's dispersion, relaxed 32 placings, and has a work of separation of 1.40 J/m² for this one", "BiNbO₄ ends, before relaxing and in one cell of its face, in Bi, O₂ at 1.2 Å, O₂ at 2.2 Å, Nb₂ at 2.9 Å", "MoO₂ ends, before relaxing and in one cell of its face, in O₂, Mo₂ at 0.8 Å, O₂ at 1.3 Å, O₂ at 2.4 Å"], "other_endings": [], "bonding": "shortest distance across 2.15 Å (Mo–O, the film's atom first); contacts within 1.17 times their covalent radii and 0.7 Å of both atoms' shortest: Mo–O 7.1 per nm² at 2.15–2.19 Å, O–Bi 7.1 per nm² at 2.31–2.33 Å", "structure": {"cell_A": [[4.98, 0.0, 0.0], [0.0, 5.681, 0.0], [0.0, 0.0, 50.4]], "symbols": "Bi O O O O Nb Nb O O O O Bi Bi O O O O Nb Nb O O O O Bi Bi O O O O Nb Nb O O O O Bi Bi O O O O Nb Nb O O O O Bi O O Mo Mo O O O O Mo Mo O O O O Mo Mo O O O O Mo Mo O O O O Mo Mo O O O O Mo Mo O O", "substrate_atoms": 48, "positions_from_the_learned_potential_A": [[3.58, 4.16, 7.08], [0.29, 5.04, 7.8], [4.37, 2.34, 7.66], [2.46, 0.7, 8.86], [2.59, 3.71, 8.88], [3.71, 1.89, 9.43], [1.11, 4.85, 9.54], [4.96, 0.7, 10.21], [0.07, 3.49, 10.18], [2.04, 5.19, 11.3], [2.89, 2.36, 11.2], [3.61, 4.26, 12.39], [1.37, 1.42, 12.39], [2.91, 0.47, 13.55], [2.07, 3.31, 13.55], [4.96, 4.88, 14.64], [0.02, 2.04, 14.64], [1.24, 3.7, 15.31], [3.73, 0.86, 15.31], [2.51, 4.88, 15.98], [2.47, 2.04, 15.98], [4.56, 0.47, 17.07], [0.42, 3.31, 17.07], [3.86, 4.26, 18.23], [1.12, 1.42, 18.23], [0.42, 5.21, 19.38], [4.56, 2.37, 19.38], [2.47, 0.8, 20.48], [2.51, 3.64, 20.48], [3.73, 1.98, 21.15], [1.24, 4.82, 21.15], [0.02, 0.8, 21.82], [4.96, 3.64, 21.82], [2.07, 5.21, 22.91], [2.91, 2.37, 22.91], [3.61, 4.26, 24.06], [1.37, 1.42, 24.06], [3.08, 0.59, 25.13], [1.94, 3.42, 25.19], [4.65, 4.54, 26.48], [0.36, 1.68, 26.59], [1.2, 3.59, 27.05], [3.81, 0.68, 26.96], [2.18, 5.12, 27.43], [2.73, 2.16, 27.42], [4.2, 0.44, 28.93], [0.8, 3.28, 28.97], [1.41, 1.01, 28.98], [0.0, 3.31, 43.32], [0.22, 0.47, 43.32], [4.02, 4.9, 42.61], [1.19, 2.06, 42.61], [2.46, 3.61, 42.16], [2.74, 0.76, 42.17], [0.26, 1.66, 41.0], [4.94, 4.5, 41.0], [3.77, 0.4, 40.46], [1.44, 3.24, 40.46], [2.84, 2.08, 39.73], [2.36, 4.92, 39.73], [4.83, 0.46, 38.69], [0.37, 3.3, 38.68], [3.89, 2.16, 37.92], [1.32, 5.0, 37.92], [2.47, 0.86, 37.36], [2.73, 3.7, 37.36], [0.25, 4.59, 36.29], [4.95, 1.74, 36.29], [3.81, 3.3, 35.74], [1.39, 0.46, 35.74], [2.86, 5.0, 34.99], [2.34, 2.17, 34.98], [4.83, 3.34, 33.91], [0.38, 0.51, 33.91], [3.9, 5.06, 33.2], [1.31, 2.23, 33.18], [2.41, 3.82, 32.68], [2.81, 0.99, 32.7], [0.34, 1.77, 31.47], [4.88, 4.62, 31.52], [3.76, 0.58, 31.04], [1.43, 3.47, 30.99], [2.8, 2.21, 30.45], [2.34, 5.09, 30.47]], "relaxed_positions_A": [[3.58, 4.16, 7.08], [0.29, 5.04, 7.8], [4.37, 2.34, 7.66], [2.46, 0.7, 8.86], [2.59, 3.71, 8.88], [3.71, 1.89, 9.43], [1.11, 4.85, 9.54], [4.96, 0.7, 10.21], [0.07, 3.49, 10.18], [2.04, 5.19, 11.3], [2.89, 2.36, 11.2], [3.61, 4.26, 12.39], [1.37, 1.42, 12.39], [2.91, 0.47, 13.55], [2.07, 3.31, 13.55], [4.96, 4.88, 14.64], [0.02, 2.04, 14.64], [1.24, 3.7, 15.31], [3.73, 0.86, 15.31], [2.51, 4.88, 15.98], [2.47, 2.04, 15.98], [4.56, 0.47, 17.07], [0.42, 3.31, 17.07], [3.86, 4.26, 18.23], [1.12, 1.42, 18.23], [0.42, 5.21, 19.38], [4.56, 2.37, 19.38], [2.47, 0.8, 20.48], [2.51, 3.64, 20.48], [3.73, 1.98, 21.15], [1.24, 4.82, 21.15], [0.02, 0.8, 21.82], [4.96, 3.64, 21.82], [2.07, 5.21, 22.91], [2.91, 2.37, 22.91], [3.61, 4.26, 24.06], [1.37, 1.42, 24.06], [3.08, 0.58, 25.11], [1.94, 3.4, 25.17], [4.67, 4.53, 26.45], [0.36, 1.68, 26.56], [1.2, 3.56, 27.07], [3.81, 0.66, 26.96], [2.19, 5.11, 27.41], [2.73, 2.14, 27.4], [4.21, 0.42, 28.9], [0.79, 3.28, 28.95], [1.41, 0.95, 29.0], [-0.0, 3.32, 43.29], [0.21, 0.48, 43.29], [4.01, 4.9, 42.58], [1.18, 2.06, 42.58], [2.46, 3.61, 42.13], [2.73, 0.77, 42.14], [0.26, 1.66, 40.97], [4.93, 4.5, 40.97], [3.76, 0.4, 40.43], [1.43, 3.24, 40.43], [2.83, 2.09, 39.7], [2.35, 4.93, 39.7], [4.83, 0.46, 38.66], [0.36, 3.3, 38.66], [3.88, 2.16, 37.89], [1.31, 5.0, 37.89], [2.46, 0.86, 37.33], [2.72, 3.7, 37.33], [0.24, 4.59, 36.27], [4.94, 1.75, 36.27], [3.8, 3.3, 35.71], [1.39, 0.46, 35.71], [2.86, 5.01, 34.98], [2.33, 2.18, 34.97], [4.81, 3.33, 33.9], [0.38, 0.5, 33.9], [3.89, 5.05, 33.18], [1.31, 2.22, 33.17], [2.41, 3.81, 32.66], [2.8, 0.99, 32.69], [0.31, 1.77, 31.45], [4.9, 4.63, 31.5], [3.76, 0.56, 31.04], [1.42, 3.44, 31.0], [2.78, 2.19, 30.42], [2.34, 5.09, 30.44]], "largest_force_eV_per_A": 0.06}, "notes_on_the_results": {"known_limit": "An outer plane is only partly filled on BiNbO₄(010) (which keeps Bi of a plane of Bi₂). Such a face's bare levels may be far from a real surface's, and so may the line-up where the crystals hardly bond. Against measurements of liquid metals on crystals with a gap, this method's works of separation did worse than predicting no change. They are those of ideal, clean faces, and can be many times the measured ones, above all on diamond, SiC and nitrides. BiNbO₄'s gap here, which adds spin–orbit shifts from r²SCAN in VASP to HSE06's edges at a set of k-points, is probably wider than HSE06's own. "}, "run_times": ["structure search with the learned potential PET-MAD and D3 (84 atoms): 189 s on 16 vCPUs (AMD EPYC).", "r²SCAN+rVV10 potentials and edges of a bulk crystal in our DFT code (24 atoms): 6 s on 16 vCPUs (AMD EPYC).", "HSE06 band edges of a bulk crystal in our DFT code (24 atoms): 8 s on 60 vCPUs (AMD EPYC).", "r²SCAN+rVV10 relaxation of a slab in our DFT code, 3 runs (36 to 84 atoms): 38 to 165 s each on 16 vCPUs (AMD EPYC).", "r²SCAN+rVV10 single point of a slab in our DFT code, 3 runs (36 to 84 atoms): 22 to 137 s each on 16 vCPUs (AMD EPYC)."]}